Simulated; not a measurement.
{"formula": "Cm2OS2", "space_group": "P2_1/c", "property": "magnetic ground state among collinear orders", "method": {"name": "r²SCAN", "program": "dft", "known_error": "On compounds of Ce, Yb and the actinides in our tests, it told rightly whether a magnet has a net moment or is an antiferromagnet in 29 of 41, and gave moments to 30 of 43 that have no magnetic order."}, "notes": ["The moments are spins alone, and a site's is that within a sphere whose radius is about 0.4 of its atom's shortest bond.", "A label such as Cm1 counts that element's sites, in the structure's order.", "The values with spin–orbit coupling rest on a further run, with no atom moved and the spins started along c. All the others leave it out.", "Nearly all the compounds of Cm from which the hull is built are copies of like elements' compounds, so a missing competing phase is likelier than usual.", "The gap in r²SCAN is typically 20 to 30% too narrow, by our tests.", "With spin–orbit coupling a gap in r²SCAN is usually too narrow, so it needn't be nearer the real one than the gap without."], "caution": "Some of these results are doubtful; see the notes after them.", "values": {"magnetic_order": "antiferromagnetic", "kind_of_order_is_decided_in_this_method": true, "net_moment_μB_per_formula_unit": 0.0, "site_moments_μB": {"Cm1": [6.36, -6.36], "Cm2": [6.35, -6.35]}, "with_spin_orbit": {"sizes_of_spin_moments_μB": {"Cm": 6.18}}, "without_it_on_the_same_k_points": {"sizes_of_spin_moments_μB": {"Cm": 6.35}}, "list_of_orders": [{"order": "spins opposed in none of the Cm1–Cm1 pairs at 3.68 Å, all of the Cm1–Cm2 pairs at 3.75 Å, all of the Cm1–Cm1 pairs at 3.86 Å, all of the Cm2–Cm2 pairs at 3.97 Å, none of the Cm1–Cm2 pairs at 5.47 Å, all of the Cm2–Cm2 pairs at 5.58 Å and half of the Cm1–Cm2 pairs at 5.63 Å", "energy_meV_per_magnetic_atom": -18.0}, {"order": "spins opposed in all of the Cm1–Cm1 pairs at 3.68 Å, all of the Cm1–Cm2 pairs at 3.75 Å, half of the Cm1–Cm1 pairs at 3.86 Å, none of the Cm2–Cm2 pairs at 3.97 Å, none of the Cm1–Cm2 pairs at 5.47 Å, all of the Cm2–Cm2 pairs at 5.58 Å and half of the Cm1–Cm2 pairs at 5.63 Å", "energy_meV_per_magnetic_atom": -18.0}, {"order": "the ground state's order (spins opposed in none of the Cm1–Cm1 pairs at 3.68 Å, all of the Cm1–Cm2 pairs at 3.75 Å, all of the Cm1–Cm1 pairs at 3.86 Å, none of the Cm2–Cm2 pairs at 3.97 Å, none of the Cm1–Cm2 pairs at 5.47 Å, all of the Cm2–Cm2 pairs at 5.58 Å and none of the Cm1–Cm2 pairs at 5.63 Å)", "energy_meV_per_magnetic_atom": -17.9}, {"order": "spins opposed in none of the Cm1–Cm1 pairs at 3.68 Å, none of the Cm1–Cm2 pairs at 3.75 Å, all of the Cm1–Cm1 pairs at 3.86 Å, none of the Cm2–Cm2 pairs at 3.97 Å, all of the Cm1–Cm2 pairs at 5.47 Å, all of the Cm2–Cm2 pairs at 5.58 Å and all of the Cm1–Cm2 pairs at 5.63 Å", "energy_meV_per_magnetic_atom": -15.1}, {"order": "parallel spins", "energy_meV_per_magnetic_atom": 0}]}, "structure": {"cell": {"a": 8.441, "b": 7.119, "c": 6.997, "beta": 98.77}, "sites": [["Cm", "4e", 0.0812, 0.1362, 0.3136], ["Cm", "4e", 0.3626, 0.5553, 0.2498], ["O", "4e", 0.1176, 0.0863, 0.6488], ["S", "4e", 0.1764, 0.6441, 0.5662], ["S", "4e", 0.4215, 0.2237, 0.4709]], "relaxed_in": "r²SCAN", "starting_structure": "a guess, made by putting other elements into another crystal's structure, with its cell estimated from like compounds, by learned potentials and a fit to DFT's volumes"}, "ground_state": {"method": "r²SCAN", "program": "dft", "energy_above_hull_meV_per_atom": 7}, "notes_on_the_results": {"notes": ["By their coarse meshes of k-points, the list's energies can be several meV off.", "Spins are parallel out to 3.68 Å, and opposed in all of the Cm1–Cm2 pairs at 3.75 Å and in all at 3.82 Å. The spins form (101) layers 1.1 to 1.4 Å apart, two up and two down. The pairs that S bridges at over 140° are Cm–S–Cm at 5.58 Å (156°), all opposed; and Cm–S–Cm at 5.63 Å (146 to 147°), all parallel.", "This is the lowest state found from 56 collinear starts. The list's distances and energies, per Cm, are from rougher runs with fewer k-points, on the structure relaxed from parallel spins. With the full k-points, and relaxed only where that promised a gain, this state lies 17.9 meV per Cm below parallel spins. Relaxing this order promised next to no gain, so its structure is the one to which the parallel start relaxed. The order that is lowest in the list has no final run to set against this one, so the pattern of the opposed spins is in doubt. The list leaves out further states, from −17.5 up."]}}